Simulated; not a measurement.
{"series": "Wet etching by HF₂⁻, with 3 further water molecules: B⁻–OSiH₃, with OH or F on the centre", "what_changes": "the number of F groups on the centre", "about": "These values are gathered from the members' own records, and the series may have further members that aren't given here. A pair of members is compared in the methods that have both. The methods disagree on it if two put it in opposite orders, each by more than any stated margin, and it's otherwise too close to tell if one is within that margin. Signs are counted likewise. A percentage is null where the mean size is within the margin. Agreement between methods doesn't show that they're right.", "quantities": [{"quantity": "the free-energy barrier at 25 °C, in kJ/mol, as the largest rise from the separate reactants, their complex or an intermediate", "methods_and_checks": ["Each cluster is a free molecule, whose name gives the bond that breaks after a dash, or as atoms 1 and 2 of its SMILES, and one step's rate isn't a film's etch rate. The functionals' values are def2-TZVPD single points by PySCF 2.15.1, in SMD water unless another continuum is named, on B3LYP-D4's structures, which a learned potential proposed, and with B3LYP-D4's vibrations. Any CCSD(T) is Psi4 1.11's DLPNO, with MP2's correction to the basis limit and ωB97M-V's solvation. The separate reactants are the cluster alone, and the etchant with its waters, each at 1 mol/L but for water, which is pure. Every method's barrier is along the path whose top is the lowest found by ωB97M-V, though it may start from a minimum beside that path, and every method's highest free energy is on that same path, which needn't be the lowest by the other methods. These calculations missed their check against measurements. ωB97M-V's barriers are 13 kJ/mol (17%) off on average for molecules in water, and order 49 of 53 clearly different pairs rightly, but its differences are about as far off as the measured ones are large. Against films' etch rates it's 27 kJ/mol (30%) off for Si, Ge and their compounds, and 44 (54%) too low for metals' oxides. It orders only 24 of 35 clear pairs of films rightly, and wrongly makes nitride faster than silica in dilute HF, and Ge slower than Si in H₂O₂."], "members": [{"member": "[B(OH)₃–OSiH₃]⁻", "note": "Dissociative. Its record lists a doubt.", "ωB97M-V": 51.6, "PBE0-D3(BJ)": 47.7, "r²SCAN-D4": 35.9, "LC-ωPBE-D3(BJ)": 57.2, "CCSD(T)": 62.4, "ωB97M-V in C-PCM": 42.9}, {"member": "[B(OH)F₂–OSiH₃]⁻", "note": "Dissociative. Its record lists a doubt.", "ωB97M-V": 96.2, "PBE0-D3(BJ)": 93.9, "r²SCAN-D4": 84.0, "LC-ωPBE-D3(BJ)": 105.2, "CCSD(T)": 101.4, "ωB97M-V in C-PCM": 99.9}], "agreement": {"margin": 4.0, "all methods": {"on_each_member's_sign": {"agree": 2, "disagree": 0}, "on_each_pair's_order": {"agree": 1, "disagree": 0}}, "PBE0-D3(BJ) against ωB97M-V": {"on_each_member's_sign": {"agree": 2, "disagree": 0}, "on_each_pair's_order": {"agree": 1, "disagree": 0}, "mean_difference": -3.1, "mean_absolute_difference_as_percent_of_the_mean_size": 4.2, "mean_absolute_difference_in_changes_between_members_as_percent_of_their_mean_size": 3.6}, "r²SCAN-D4 against ωB97M-V": {"on_each_member's_sign": {"agree": 2, "disagree": 0}, "on_each_pair's_order": {"agree": 1, "disagree": 0}, "mean_difference": -14.0, "mean_absolute_difference_as_percent_of_the_mean_size": 18.9, "mean_absolute_difference_in_changes_between_members_as_percent_of_their_mean_size": 7.8}, "LC-ωPBE-D3(BJ) against ωB97M-V": {"on_each_member's_sign": {"agree": 2, "disagree": 0}, "on_each_pair's_order": {"agree": 1, "disagree": 0}, "mean_difference": 7.3, "mean_absolute_difference_as_percent_of_the_mean_size": 9.9, "mean_absolute_difference_in_changes_between_members_as_percent_of_their_mean_size": 7.6}, "CCSD(T) against ωB97M-V": {"on_each_member's_sign": {"agree": 2, "disagree": 0}, "on_each_pair's_order": {"agree": 1, "disagree": 0}, "mean_difference": 8.0, "mean_absolute_difference_as_percent_of_the_mean_size": 10.8, "mean_absolute_difference_in_changes_between_members_as_percent_of_their_mean_size": 12.6}, "ωB97M-V in C-PCM against ωB97M-V": {"on_each_member's_sign": {"agree": 2, "disagree": 0}, "on_each_pair's_order": {"agree": 1, "disagree": 0}, "mean_difference": -2.5, "mean_absolute_difference_as_percent_of_the_mean_size": 8.4, "mean_absolute_difference_in_changes_between_members_as_percent_of_their_mean_size": 27.8}}}, {"quantity": "the path's highest free energy above the separate reactants at 25 °C, in kJ/mol", "methods_and_checks": ["Each cluster is a free molecule, whose name gives the bond that breaks after a dash, or as atoms 1 and 2 of its SMILES, and one step's rate isn't a film's etch rate. The functionals' values are def2-TZVPD single points by PySCF 2.15.1, in SMD water unless another continuum is named, on B3LYP-D4's structures, which a learned potential proposed, and with B3LYP-D4's vibrations. Any CCSD(T) is Psi4 1.11's DLPNO, with MP2's correction to the basis limit and ωB97M-V's solvation. The separate reactants are the cluster alone, and the etchant with its waters, each at 1 mol/L but for water, which is pure. Every method's barrier is along the path whose top is the lowest found by ωB97M-V, though it may start from a minimum beside that path, and every method's highest free energy is on that same path, which needn't be the lowest by the other methods. These calculations missed their check against measurements. ωB97M-V's barriers are 13 kJ/mol (17%) off on average for molecules in water, and order 49 of 53 clearly different pairs rightly, but its differences are about as far off as the measured ones are large. Against films' etch rates it's 27 kJ/mol (30%) off for Si, Ge and their compounds, and 44 (54%) too low for metals' oxides. It orders only 24 of 35 clear pairs of films rightly, and wrongly makes nitride faster than silica in dilute HF, and Ge slower than Si in H₂O₂."], "members": [{"member": "[B(OH)₃–OSiH₃]⁻", "ωB97M-V": 51.6, "PBE0-D3(BJ)": 47.7, "r²SCAN-D4": 35.9, "LC-ωPBE-D3(BJ)": 57.2, "CCSD(T)": 62.4, "ωB97M-V in C-PCM": 42.9}, {"member": "[B(OH)F₂–OSiH₃]⁻", "ωB97M-V": 96.2, "PBE0-D3(BJ)": 93.9, "r²SCAN-D4": 84.0, "LC-ωPBE-D3(BJ)": 105.2, "CCSD(T)": 101.4, "ωB97M-V in C-PCM": 99.9}], "agreement": {"margin": 4.0, "all methods": {"on_each_member's_sign": {"agree": 2, "disagree": 0}, "on_each_pair's_order": {"agree": 1, "disagree": 0}}, "PBE0-D3(BJ) against ωB97M-V": {"on_each_member's_sign": {"agree": 2, "disagree": 0}, "on_each_pair's_order": {"agree": 1, "disagree": 0}, "mean_difference": -3.1, "mean_absolute_difference_as_percent_of_the_mean_size": 4.2, "mean_absolute_difference_in_changes_between_members_as_percent_of_their_mean_size": 3.6}, "r²SCAN-D4 against ωB97M-V": {"on_each_member's_sign": {"agree": 2, "disagree": 0}, "on_each_pair's_order": {"agree": 1, "disagree": 0}, "mean_difference": -14.0, "mean_absolute_difference_as_percent_of_the_mean_size": 18.9, "mean_absolute_difference_in_changes_between_members_as_percent_of_their_mean_size": 7.8}, "LC-ωPBE-D3(BJ) against ωB97M-V": {"on_each_member's_sign": {"agree": 2, "disagree": 0}, "on_each_pair's_order": {"agree": 1, "disagree": 0}, "mean_difference": 7.3, "mean_absolute_difference_as_percent_of_the_mean_size": 9.9, "mean_absolute_difference_in_changes_between_members_as_percent_of_their_mean_size": 7.6}, "CCSD(T) against ωB97M-V": {"on_each_member's_sign": {"agree": 2, "disagree": 0}, "on_each_pair's_order": {"agree": 1, "disagree": 0}, "mean_difference": 8.0, "mean_absolute_difference_as_percent_of_the_mean_size": 10.8, "mean_absolute_difference_in_changes_between_members_as_percent_of_their_mean_size": 12.6}, "ωB97M-V in C-PCM against ωB97M-V": {"on_each_member's_sign": {"agree": 2, "disagree": 0}, "on_each_pair's_order": {"agree": 1, "disagree": 0}, "mean_difference": -2.5, "mean_absolute_difference_as_percent_of_the_mean_size": 8.4, "mean_absolute_difference_in_changes_between_members_as_percent_of_their_mean_size": 27.8}}}]}